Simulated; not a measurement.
{"formula": "Sr3Pd7Ga2", "space_group": "R-3m", "property": "plasma frequency and Fermi velocity", "method": {"name": "r²SCAN", "program": "The DFT code and BoltzTraP2 26.3.1", "known_error": "In our tests on 28 metals, its plasma frequencies missed the measured ones by 13% in the median and were mostly too high, most of all in the magnets Fe and FeSn, at 1.7 and 2.6 times the measured."}, "notes": ["BoltzTraP2 interpolated the bands from 5538 irreducible k-points. The sums over the Fermi surface are at 300 K, without spin–orbit coupling. The plasma frequency is Drude's, unscreened. All electrons are taken to have one mean free path λ, which isn't calculated. Correlations that make electrons heavier are left out."], "values": {"plasma_frequency_eV": 3.32, "rms_fermi_velocity_1e5_m_per_s": 5.01, "resistivity_times_mean_free_path_1e-16_ohm_m2": 23.6, "lowest_plasma_frequency_eV": 2.65, "highest_plasma_frequency_eV": 4.37, "resistivity_times_mean_free_path_along_best_axis_1e-16_ohm_m2": 14.7, "resistivity_times_mean_free_path_along_worst_axis_1e-16_ohm_m2": 33.8}, "structure": {"cell": {"a": 5.668, "c": 25.238}, "sites": [["Sr", "3a", 0, 0, 0], ["Sr", "6c", 0, 0, 0.141], ["Pd", "3b", 0, 0, 0.5], ["Pd", "18h", 0.1655, 0.8345, 0.4095], ["Ga", "6c", 0, 0, 0.3323]], "relaxed_in": "r²SCAN", "starting_structure": "a guess, made by putting other elements into another crystal's structure, and relaxing or resizing it with learned potentials"}, "ground_state": {"method": "r²SCAN", "program": "dft", "energy_above_hull_meV_per_atom": 0, "magnetic_order": "none"}, "notes_on_the_results": {"notes": ["The plasma frequency is 2.65 eV in the ab plane and 4.37 along c, with a root mean square of 3.32. On their own k-mesh, these sums have 0.33 states per eV and atom at the Fermi level.", "The resistivity times λ is 33.8 × 10⁻¹⁶ Ω m² in the ab plane and 14.7 along c, with a harmonic mean of 23.6."]}, "run_times": {"this_property": ["r²SCAN single point with band energies (12 atoms, 196 k-points, bands at 40 k-points): 22 s on 4 vCPUs (AMD EPYC).", "r²SCAN single point with band energies, 14 runs (12 atoms, 196 k-points): from 15 s (bands at 132 k-points) to 36 s (bands at 786 k-points) on 16 vCPUs, summing to 7.2 min.", "BoltzTraP2, band interpolation and Boltzmann transport, 4 runs (12 atoms, 4 bands): from 3 s (40 irreducible k-points) to 17 s (1,794 irreducible k-points) on 4 vCPUs (Intel Xeon), summing to 28 s.", "BoltzTraP2, band interpolation and Boltzmann transport (12 atoms, 4 bands, 5,538 irreducible k-points): 1.9 min on 32 vCPUs (Intel Xeon).", "Together these used 3.0 vCPU-hours."]}}